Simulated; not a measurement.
{"property": "energy of slip along a plane", "host": "GaSb", "host_structure": "zinc-blende", "slip": "slip by 1/2[1 -1 0] on (1 1 0)", "series": ["The slip by 1/2[1 -1 0] on (1 1 0) in zinc-blende crystals", "Slip in zinc-blende GaSb"], "definition": "It's the generalised stacking-fault energy: the excess over the perfect crystal, for each unit of area, as the crystal above a plane slips on that below. Its highest value is the unstable fault energy, and isn't a dislocation's Peierls barrier. On the straight path the atoms and the cell relax only along the normal. Its second half mirrors its first. On the free path they also relax sideways, at right angles to the vector. No atom relaxes along the vector, and the plane keeps its smallest cell, so a lower route may exist.", "method": "r²SCAN, with plane waves and PAW, in a leaning periodic cell of 20 atoms with no vacuum, and one slip plane in its 22 Å. The learned potential PET-MAD mapped 165 shifts, up to 1.5 Å to either side of the straight path. Its lowest route gave the free path's starts. The plane waves faded out smoothly about a cutoff of 360 eV, with Gaussian smearing of 0.05 eV, and energies are taken to zero width. It was relaxed on 6×5×1 k-points, and its energy is on 11×8×1 (generalised). The DFT code's search for lower electronic states ran on each final structure, and included magnetic ones. HSE06, PBEsol and LDA repeated the highest points as single points on r²SCAN's structures, at 300, 300 and 300 eV. The structures were scaled by 0.997 for PBEsol and 0.986 for LDA, which brings the pure host to that functional's own volume. HSE06 took the coarser mesh, and its energies add r²SCAN's change from that to the finer one. There is no spin–orbit coupling, and no vibration or temperature. Neighbours are listed out to 3.24 Å, or to 1.22 times the nearest one's distance if that is more.", "known_errors": "The energy of slip hasn't been checked against measurements. Cells half as long again moved six curves' tops by 0.3% on average. A search on a wider grid, with about four times the points, found no lower unbroken path for any of 20 curves drawn at random.", "doubts": ["Some of these results are doubtful; see the notes after them."], "geometry_r2SCAN": {"vector_in_the_printed_cells_ang": [4.336, 0.0, 0.0], "its_length_ang": 4.336, "gap_between_the_atomic_planes_ang": 2.168}, "straight_path": {"highest_energy_mJ_per_m2": {"r2SCAN": 1294, "HSE06": 1331, "PBEsol": 1067, "LDA": 1118}, "agreement": "The methods agree on the sign. They span 264, or 22% of their mean size.", "its_share_of_the_vector": 0.5, "steepest_slope_r2SCAN_GPa": 9.86, "curve_r2SCAN": {"share_of_the_vector": [0.062, 0.125, 0.188, 0.25, 0.312, 0.375, 0.438, 0.5], "energy_mJ_per_m2": [26.6, 107, 243, 435, 676, 939, 1157, 1294], "restoring_stress_GPa": [1.97, 4.0, 6.08, 8.06, 9.54, 9.28, 6.48, 0.0], "expansion_along_the_normal_ang": [-0.01, -0.03, -0.06, -0.11, -0.15, -0.17, -0.21, -0.16], "gap_on_the_mesh_eV": [0.72, 0.7, 0.64, 0.55, 0.28, 0.0, 0.0, 0.0], "shortest_distance_across_the_plane_ang": ["Ga–Sb 2.66", "Sb–Ga 2.68", "Sb–Ga 2.71", "Ga–Sb 2.75", "Ga–Sb 2.84", "Sb–Ga 2.96", "Ga–Sb 3.09", "Sb–Ga 3.31"]}, "at_the_highest_point_r2SCAN": {"on_the_coarser_mesh_mJ_per_m2": 1283, "nearest_inequivalent_atoms": [{"element": "Ga", "height_ang": -1.19, "neighbours_ang": "1 Sb at 2.620, 2 Sb at 2.663", "bader_charge_e": 0.35}, {"element": "Sb", "height_ang": -0.99, "neighbours_ang": "2 Ga at 2.663, 1 Ga at 2.693", "bader_charge_e": -0.32}, {"element": "Sb", "height_ang": 0.78, "neighbours_ang": "2 Ga at 2.663, 1 Ga at 2.693", "bader_charge_e": -0.32}, {"element": "Ga", "height_ang": 0.99, "neighbours_ang": "1 Sb at 2.620, 2 Sb at 2.663", "bader_charge_e": 0.35}, {"element": "Ga", "height_ang": 3.0, "neighbours_ang": "2 Sb at 2.658, 1 Sb at 2.688, 1 Sb at 2.693", "bader_charge_e": 0.33}, {"element": "Sb", "height_ang": 3.11, "neighbours_ang": "1 Ga at 2.620, 1 Ga at 2.646, 2 Ga at 2.658", "bader_charge_e": -0.37}], "cell_ang": [[4.336, 0.0, 0.0], [0.0, 6.132, 0.0], [-2.168, 0.0, 21.521]], "atoms_ang": ["Ga 2.168 3.066 1.150", "Sb 0.000 4.599 1.179", "Ga 0.000 0.000 3.358", "Sb 2.168 1.533 3.318", "Ga 2.168 3.066 5.470", "Sb 0.000 4.599 5.533", "Ga 0.000 0.000 7.742", "Sb 2.168 1.533 7.627", "Ga 2.168 3.066 9.752", "Sb 0.000 4.599 9.955", "Ga 2.168 0.000 11.930", "Sb 0.000 1.533 11.726", "Ga 0.000 3.066 13.940", "Sb 2.168 4.599 14.055", "Ga 2.168 0.000 16.211", "Sb 0.000 1.533 16.149", "Ga 0.000 3.066 18.324", "Sb 2.168 4.599 18.364", "Ga 2.168 0.000 20.532", "Sb 0.000 1.533 20.503"]}}, "free_path": {"highest_energy_mJ_per_m2": {"r2SCAN": 1173, "HSE06": 1212, "PBEsol": 866, "LDA": 915}, "agreement": "The methods agree on the sign. They span 346, or 33% of their mean size.", "its_share_of_the_vector": 0.5, "curve_r2SCAN": {"share_of_the_vector": [0.062, 0.125, 0.188, 0.25, 0.312, 0.375, 0.438, 0.5, 0.562, 0.625, 0.688, 0.75, 0.812, 0.875, 0.938], "energy_mJ_per_m2": [26.5, 106, 238, 420, 642, 881, 1066, 1173, 1066, 881, 642, 420, 238, 106, 26.5], "restoring_stress_GPa": [1.97, 3.93, 5.83, 7.54, 8.71, 8.35, 4.92, 0.0, -4.92, -8.35, -8.71, -7.54, -5.83, -3.93, -1.97], "expansion_along_the_normal_ang": [-0.01, -0.02, -0.05, -0.08, -0.12, -0.17, -0.26, -0.39, -0.26, -0.17, -0.12, -0.08, -0.05, -0.02, -0.01], "move_to_the_side_ang": [0.0, 0.0, 0.0, 0.0, 0.01, 0.0, 0.0, -0.06, 0.0, 0.0, 0.01, 0.0, 0.0, 0.0, 0.0], "gap_on_the_mesh_eV": [0.73, 0.71, 0.67, 0.6, 0.32, 0.0, 0.0, 0.0, 0.0, 0.0, 0.32, 0.6, 0.67, 0.71, 0.73], "largest_moment_muB": [0.0, 0.0, 0.0, 0.0, 0.0, 0.0, 0.0, 0.06, 0.0, 0.0, 0.0, 0.0, 0.0, 0.0, 0.0], "shortest_distance_across_the_plane_ang": ["Ga–Sb 2.66", "Ga–Sb 2.67", "Ga–Sb 2.70", "Ga–Sb 2.73", "Ga–Sb 2.78", "Ga–Sb 2.84", "Ga–Sb 2.86", "Ga–Sb 2.85", "Ga–Sb 2.86", "Ga–Sb 2.84", "Ga–Sb 2.78", "Ga–Sb 2.73", "Ga–Sb 2.70", "Ga–Sb 2.67", "Ga–Sb 2.66"]}, "at_the_highest_point_r2SCAN": {"on_the_coarser_mesh_mJ_per_m2": 1127, "nearest_inequivalent_atoms": [{"element": "Ga", "height_ang": -0.8, "neighbours_ang": "1 Sb at 2.687, 2 Sb at 2.852, 2 Sb at 2.912", "bader_charge_e": 0.28, "moment_muB": 0.02}, {"element": "Sb", "height_ang": -0.75, "neighbours_ang": "1 Ga at 2.685, 2 Ga at 2.863, 2 Ga at 2.912", "bader_charge_e": -0.27, "moment_muB": 0.06}, {"element": "Sb", "height_ang": 0.66, "neighbours_ang": "1 Ga at 2.686, 2 Ga at 2.852, 2 Ga at 2.908", "bader_charge_e": -0.25, "moment_muB": 0.05}, {"element": "Ga", "height_ang": 0.75, "neighbours_ang": "1 Sb at 2.688, 2 Sb at 2.863, 2 Sb at 2.908", "bader_charge_e": 0.28, "moment_muB": 0.02}, {"element": "Ga", "height_ang": 3.03, "neighbours_ang": "3 Sb at 2.649, 1 Sb at 2.686", "bader_charge_e": 0.34, "moment_muB": 0.01}, {"element": "Sb", "height_ang": 3.04, "neighbours_ang": "3 Ga at 2.651, 1 Ga at 2.688", "bader_charge_e": -0.38, "moment_muB": 0.02}], "cell_ang": [[4.336, 0.0, 0.0], [0.0, 6.132, 0.0], [-2.168, -0.059, 21.288]], "atoms_ang": ["Ga 2.168 3.081 1.276", "Sb 0.000 4.612 1.287", "Ga 0.000 0.016 3.455", "Sb 2.168 1.546 3.444", "Ga 2.168 3.091 5.602", "Sb 0.000 4.614 5.627", "Ga 0.000 0.026 7.781", "Sb 2.168 1.550 7.761", "Ga 2.168 2.909 10.079", "Sb 0.000 4.851 10.126", "Ga 2.168 -0.168 11.629", "Sb 0.000 1.768 11.539", "Ga 0.000 3.036 13.907", "Sb 2.168 4.559 13.921", "Ga 2.168 -0.033 16.080", "Sb 0.000 1.489 16.057", "Ga 0.000 3.026 18.228", "Sb 2.168 4.555 18.238", "Ga 2.168 -0.044 20.408", "Sb 0.000 1.487 20.395"]}}, "perfect_crystal_r2SCAN": {"space_group": "F-43m (216)", "unstrained_cell_to_which_the_indices_refer": {"a_ang": 6.132, "b_ang": 6.132, "c_ang": 6.132, "alpha": 90.0, "beta": 90.0, "gamma": 90.0}, "bulk_modulus_at_fixed_shape_and_sites_GPa": 54, "unstrained_gap_eV": 0.42, "atoms": [{"element": "Ga", "neighbours_ang": "4 Sb at 2.655", "bader_charge_e": 0.38}, {"element": "Sb", "neighbours_ang": "4 Ga at 2.655", "bader_charge_e": -0.38}]}, "notes_on_the_results": {"doubts": ["In HSE06 the DFT code warned of gap_may_close. That is a numerical caution on a cell with little or no gap, and not a finding."]}, "run_times": ["r²SCAN relaxation of the perfect crystal, in the DFT code (2 atoms): 9 s on 8 vCPUs (AMD EPYC).", "a search of paths of slip on the learned potential PET-MAD (12 atoms): 23 s on 16 vCPUs (AMD EPYC).", "r²SCAN single points of the perfect crystal, in the DFT code (20 atoms): 137 s on 8 vCPUs (Intel Xeon).", "r²SCAN relaxations and single points along a slip, in the DFT code, 3 runs (20 atoms): 337 to 3,508 s each on 16 vCPUs (Intel Xeon 6975P-C).", "HSE06 single points on r²SCAN's structures, in the DFT code (20 atoms): 864 s on 16 vCPUs (Intel Xeon Platinum 8488C).", "PBEsol search for the perfect crystal's volume, in the DFT code (2 atoms): 5 s on 8 vCPUs (AMD EPYC).", "PBEsol single points on r²SCAN's structures, in the DFT code (20 atoms): 97 s on 16 vCPUs (Intel Xeon 6975P-C).", "LDA search for the perfect crystal's volume, in the DFT code (2 atoms): 4 s on 8 vCPUs (AMD EPYC).", "LDA single points on r²SCAN's structures, in the DFT code (20 atoms): 103 s on 16 vCPUs (Intel Xeon Platinum 8488C)."]}